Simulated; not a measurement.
{"formula": "Y3RuIn5", "space_group": "P-62m", "property": "plasma frequency and Fermi velocity", "method": {"name": "r²SCAN", "program": "The DFT code and BoltzTraP2 26.3.1", "known_error": "In our tests on 28 metals, its plasma frequencies missed the measured ones by 13% in the median and were mostly too high, most of all in the magnets Fe and FeSn, at 1.7 and 2.6 times the measured."}, "notes": ["BoltzTraP2 interpolated the bands from 220 irreducible k-points. The sums over the Fermi surface are at 300 K, without spin–orbit coupling. The plasma frequency is Drude's, unscreened. All electrons are taken to have one mean free path λ, which isn't calculated. Correlations that make electrons heavier are left out."], "structure": {"cell": {"a": 7.437, "c": 4.525}, "sites": [["Y", "3f", 0.3897, 0, 0], ["Ru", "1a", 0, 0, 0], ["In", "2d", "1/3", "2/3", 0.5], ["In", "3g", 0.7642, 0, 0.5]], "relaxed_in": "r²SCAN", "starting_structure": "a guess, made by putting other elements into another crystal's structure, and relaxing or resizing it with learned potentials"}, "values": {"plasma_frequency_eV": 3.13, "rms_fermi_velocity_1e5_m_per_s": 4.15, "resistivity_times_mean_free_path_1e-16_ohm_m2": 22.4, "lowest_plasma_frequency_eV": 2.9, "highest_plasma_frequency_eV": 3.24, "resistivity_times_mean_free_path_along_best_axis_1e-16_ohm_m2": 21.6, "resistivity_times_mean_free_path_along_worst_axis_1e-16_ohm_m2": 24.3}, "ground_state": {"method": "r²SCAN", "program": "dft", "energy_above_hull_meV_per_atom": 0, "magnetic_order": "none"}, "notes_on_the_results": {"notes": ["The plasma frequency is 3.24 eV in the ab plane and 2.90 along c, with a root mean square of 3.13. On their own k-mesh, these sums have 0.53 states per eV and atom at the Fermi level.", "The resistivity times λ is 21.6 × 10⁻¹⁶ Ω m² in the ab plane and 24.3 along c, with a harmonic mean of 22.4."]}, "run_times": {"this_property": ["r²SCAN single point with band energies, 2 runs (9 atoms, 243 k-points): 20 s (bands at 48 k-points) and 26 s (bands at 96 k-points) on 4 vCPUs (AMD EPYC).", "r²SCAN single point with band energies, 3 runs (9 atoms, 243 k-points): from 16 s (bands at 220 k-points) to 23 s (bands at 320 k-points) on 16 vCPUs (AMD EPYC), summing to 61 s.", "BoltzTraP2, band interpolation and Boltzmann transport, 3 runs (9 atoms, 7 bands): from 3 s (96 irreducible k-points) to 4 s (220 irreducible k-points) on 4 vCPUs (Intel Xeon), summing to 11 s.", "Together these used 20 vCPU-minutes."]}}